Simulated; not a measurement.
{"material": "I4/mmm Sr₄As₂O(001) on F-43m YPtSb(100)", "family": "junctions of semiconductors and insulators", "design": {"substrate": "YPtSb", "film": "Sr4As2O", "fit": 1}, "method": "One abrupt interface between two stoichiometric slabs in vacuum, at 0 K, with the film strained to the substrate. Each crystal was relaxed beforehand in r²SCAN+rVV10 in VASP. The learned potential PET-MAD ranked its faces and endings, and with D3 chose the arrangement, and but for a ferromagnet set the film's thinning and inner displacements and each slab's far face, which DFT holds as they are. r²SCAN+rVV10 in our DFT code (PAW, 480 eV, dipole correction) relaxed up to 6 Å on each side of the interface, and the same atoms of each slab alone, for up to three pairs of endings. The values are those of the pair with the highest work of separation less what its two cuts cost in the potential. Band edges are those of the unstrained bulk crystals in HSE06, plus any spin–orbit shift from r²SCAN in VASP, lined up by the atoms' potentials in each slab's middle, and followed to the interface along any field there.", "check_against_measurements": {"summary": "The valence offsets were compared with published measurements on 103 pairs, whatever face was measured, and the conduction offsets on 40, many of them derived from measured gaps. They were 0.91 and 0.93 eV off (root mean square). Half of the valence offsets were within 0.38 eV, but 19 missed by over 1 eV, and the worst by 3.9 eV. Sorted afterwards, those with a face that is said to be made neutral by a partly filled plane, or with a warning of a field, did no better than predicting no change, and those with a gap of over 6 eV were about 1.2 eV off. The work and the dipole are unchecked. About a fifth of the library was added after this comparison: most of its magnets, ordered alloys and semimetals, every crystal of over 24 atoms, and those with Pr, Nd or a noble gas.", "properties": {"valence offset": {"bar": "missed, with a mean error in a change of 0.92 eV, against a bar of 0.35 and 1.76 for predicting no change", "least_change_taken_as_resolved": "0.95 eV"}, "conduction offset": {"bar": "missed, with a mean error in a change of 0.70 eV, against a bar of 0.35 and 1.42 for predicting no change", "least_change_taken_as_resolved": "0.95 eV"}}}, "known_limit": "Our DFT code often warns that a k-mesh, which is shifted off Γ, lacks the crystal's symmetry. For 107 bulk crystals with that warning, the HSE06 gaps were within 0.1 eV of VASP's. Its effect on the slabs is untested.", "warnings": ["YPtSb's bare levels, and so the dipole, are those of its partly filled plane, and may be far from a real surface's.", "Nothing tests whether the two crystals would react, or whether this interface could be grown. Other faces, endings or oxygen contents can give very different values."], "substrate": {"formula": "YPtSb", "space_group": "F-43m", "lattice_lengths_A": [6.566, 6.566, 6.566], "face": "(100)", "cells_in_the_ending": 2, "outer_planes_before_relaxing": "Pt, Y₂Sb₂ at 1.6 Å", "hse06_gap_eV": 0.64, "spin_orbit_coupling_included": true, "bare_ionisation_energy_eV": 3.82, "bare_electron_affinity_eV": 3.18}, "film": {"formula": "Sr4As2O", "space_group": "I4/mmm", "lattice_lengths_A": [4.839, 4.839, 16.302], "face": "(001)", "cells_in_the_ending": 1, "outer_planes_before_relaxing": "Sr, As at 0.6 Å, Sr₂O at 2.8 Å", "hse06_gap_eV": 1.75, "spin_orbit_coupling_included": true, "bare_ionisation_energy_eV": 3.54, "bare_electron_affinity_eV": 1.79}, "fit": "2 cells of Sr₄As₂O(001) on 2 of YPtSb(100), with [110] along [001], in 43.1 Å² and 84 atoms; the film is strained by −4.1% and −4.1% in the plane and +2.1% along its normal", "values": {"valence_offset_eV": -1.61, "conduction_offset_eV": -0.5, "work_of_separation_J_per_m2": 1.36, "shortest_distance_across_A": 2.8, "interface_dipole_eV": -1.89, "alignment": "staggered (type II), with the lower conduction edge in Sr₄As₂O and the higher valence edge in YPtSb"}, "standard_errors": {}, "definitions": {"valence_offset_eV": "The film's valence edge less the substrate's.", "conduction_offset_eV": "The film's conduction edge less the substrate's.", "work_of_separation_J_per_m2": "The energy to part the interface into two relaxed slabs, with the film still strained.", "shortest_distance_across_A": "The shortest distance between an atom of the substrate and one of the film.", "interface_dipole_eV": "How far joining raises the film's levels against the substrate's, from where a common vacuum level puts them."}, "search": ["the learned potential PET-MAD, with D3's dispersion, relaxed 32 placings, and has a work of separation of 1.42 J/m² for this one", "YPtSb(100) is made neutral by a partly filled outer plane, and ends, before relaxing and in 2 cells of its face, in Pt, Y₂Sb₂ at 1.6 Å", "Sr₄As₂O ends, before relaxing and in one cell of its face, in Sr, As at 0.6 Å, Sr₂O at 2.8 Å"], "other_endings": [], "bonding": "shortest distance across 2.80 Å (As–Pt, the film's atom first); contacts within 1.17 times their covalent radii and 0.7 Å of both atoms' shortest: As–Pt 2.3 per nm² at 2.80 Å, Sr–Pt 4.6 per nm² at 3.03–3.04 Å, Sr–Sb 4.6 per nm² at 3.18 Å, As–Y 4.6 per nm² at 3.25–3.37 Å", "structure": {"cell_A": [[4.643, 4.643, 0.0], [-4.643, 4.643, 0.0], [0.0, 0.0, 60.48]], "symbols": "Pt Y Sb Y Sb Pt Pt Y Sb Y Sb Pt Pt Y Sb Y Sb Pt Pt Y Sb Y Sb Pt Pt Y Sb Y Sb Pt Pt Y Sb Y Sb Pt Pt Y Sb Y Sb Pt Sr As Sr Sr O As Sr Sr As Sr Sr O As Sr Sr As Sr Sr O As Sr Sr As Sr Sr O As Sr Sr As Sr Sr O As Sr Sr As Sr Sr O As Sr", "substrate_atoms": 42, "positions_from_the_learned_potential_A": [[0.0, 2.33, 7.2], [0.0, 9.17, 8.34], [2.26, 6.97, 8.28], [0.0, 4.76, 8.34], [-2.25, 6.97, 8.29], [2.32, 4.65, 9.97], [-2.32, 4.65, 9.97], [2.32, 2.32, 11.61], [0.0, 4.65, 11.61], [-2.32, 2.32, 11.61], [-4.64, 4.64, 11.61], [0.0, 2.32, 13.23], [0.0, 6.96, 13.23], [4.64, 4.64, 14.88], [-2.32, 2.32, 14.88], [0.0, 4.64, 14.88], [2.32, 2.32, 14.88], [2.32, 4.64, 16.52], [-2.32, 4.64, 16.52], [2.32, 2.32, 18.16], [0.0, 4.64, 18.16], [-2.32, 2.32, 18.16], [0.0, 0.0, 18.16], [-0.0, 2.32, 19.8], [0.0, 6.96, 19.8], [4.64, 4.64, 21.44], [-2.32, 2.32, 21.44], [0.0, 4.64, 21.44], [-2.32, 6.96, 21.44], [2.32, 4.64, 23.08], [-2.32, 4.64, 23.08], [-2.32, 6.96, 24.7], [0.01, 4.64, 24.73], [-2.32, 2.33, 24.69], [4.64, 4.64, 24.72], [-0.01, 2.35, 26.36], [-0.0, 6.93, 26.37], [4.46, 4.64, 28.04], [-2.33, 2.37, 27.87], [0.11, 4.64, 28.18], [-2.33, 6.9, 27.87], [-2.49, 4.63, 29.43], [-2.03, 2.32, 53.28], [-4.36, 4.63, 52.71], [2.6, 4.64, 50.46], [0.29, 2.32, 50.47], [-2.03, 2.31, 50.69], [-4.36, 4.64, 48.11], [-2.04, 2.31, 47.5], [-4.36, 4.64, 44.97], [-2.04, 2.32, 44.35], [0.29, 2.32, 42.07], [2.61, 4.64, 42.07], [-4.36, 4.64, 42.08], [-2.04, 2.32, 39.79], [-4.36, 4.64, 39.18], [-2.04, 2.31, 36.65], [-4.36, 4.64, 36.03], [2.75, 4.64, 33.85], [0.27, 2.47, 33.78], [-2.05, 2.3, 33.77], [-4.34, 4.63, 31.37], [-2.08, 2.1, 31.04], [-2.03, 6.96, 53.28], [0.28, 4.63, 52.71], [-2.04, 4.64, 50.46], [0.29, 6.96, 50.47], [-2.03, 6.96, 50.69], [0.29, 4.64, 48.11], [-2.04, 6.96, 47.5], [0.29, 4.64, 44.97], [-2.04, 6.96, 44.35], [0.29, 6.96, 42.07], [-2.03, 4.64, 42.07], [0.29, 4.64, 42.08], [-2.04, 6.96, 39.79], [0.29, 4.64, 39.18], [-2.04, 6.96, 36.65], [0.29, 4.64, 36.03], [-2.18, 4.64, 33.65], [0.27, 6.82, 33.78], [-2.06, 6.97, 33.76], [0.16, 4.64, 31.39], [-2.08, 7.16, 31.04]], "relaxed_positions_A": [[0.0, 2.33, 7.2], [0.0, 9.17, 8.34], [2.26, 6.97, 8.28], [0.0, 4.76, 8.34], [-2.25, 6.97, 8.29], [2.32, 4.65, 9.97], [-2.32, 4.65, 9.97], [2.32, 2.32, 11.61], [0.0, 4.65, 11.61], [-2.32, 2.32, 11.61], [-4.64, 4.64, 11.61], [0.0, 2.32, 13.23], [0.0, 6.96, 13.23], [4.64, 4.64, 14.88], [-2.32, 2.32, 14.88], [0.0, 4.64, 14.88], [2.32, 2.32, 14.88], [2.32, 4.64, 16.52], [-2.32, 4.64, 16.52], [2.32, 2.32, 18.16], [0.0, 4.64, 18.16], [-2.32, 2.32, 18.16], [0.0, 0.0, 18.16], [0.0, 2.32, 19.8], [0.0, 6.96, 19.8], [4.64, 4.64, 21.44], [-2.32, 2.32, 21.44], [0.0, 4.64, 21.44], [-2.32, 6.96, 21.44], [2.32, 4.64, 23.08], [-2.32, 4.64, 23.08], [-2.32, 6.96, 24.7], [0.01, 4.64, 24.75], [-2.32, 2.33, 24.7], [4.63, 4.64, 24.74], [-0.0, 2.34, 26.36], [-0.0, 6.94, 26.36], [4.47, 4.64, 28.08], [-2.33, 2.35, 27.89], [0.11, 4.64, 28.17], [-2.33, 6.93, 27.89], [-2.46, 4.64, 29.37], [-2.04, 2.32, 53.32], [-4.37, 4.64, 52.75], [2.59, 4.64, 50.5], [0.28, 2.32, 50.51], [-2.04, 2.32, 50.73], [-4.37, 4.64, 48.16], [-2.04, 2.32, 47.54], [-4.37, 4.64, 45.01], [-2.04, 2.32, 44.39], [0.28, 2.32, 42.11], [2.6, 4.64, 42.12], [-4.36, 4.64, 42.12], [-2.04, 2.32, 39.84], [-4.37, 4.64, 39.22], [-2.04, 2.32, 36.69], [-4.37, 4.64, 36.07], [2.78, 4.64, 33.87], [0.26, 2.5, 33.82], [-2.07, 2.31, 33.86], [-4.36, 4.64, 31.41], [-2.09, 2.14, 31.05], [-2.04, 6.96, 53.32], [0.28, 4.64, 52.75], [-2.05, 4.64, 50.5], [0.28, 6.97, 50.51], [-2.04, 6.96, 50.73], [0.28, 4.64, 48.16], [-2.04, 6.96, 47.54], [0.28, 4.64, 45.01], [-2.04, 6.96, 44.39], [0.28, 6.96, 42.11], [-2.04, 4.64, 42.12], [0.28, 4.64, 42.12], [-2.04, 6.96, 39.84], [0.28, 4.64, 39.22], [-2.04, 6.96, 36.69], [0.28, 4.64, 36.07], [-2.23, 4.64, 33.68], [0.26, 6.78, 33.82], [-2.07, 6.97, 33.86], [0.15, 4.64, 31.42], [-2.09, 7.14, 31.05]], "largest_force_eV_per_A": 0.032}, "run_times": ["structure search with the learned potential PET-MAD and D3 (84 atoms): 128 s on 16 vCPUs (AMD EPYC).", "r²SCAN+rVV10 potentials and edges of a bulk crystal in our DFT code, 2 runs (3 to 7 atoms): 6 to 9 s each on 16 vCPUs (AMD EPYC, Intel Xeon).", "HSE06 band edges of a bulk crystal in our DFT code, 2 runs (3 to 7 atoms): 8 to 9 s each on 16 vCPUs (AMD EPYC).", "r²SCAN+rVV10 relaxation of a slab in our DFT code, 3 runs (42 to 84 atoms): 58 to 410 s each on 16 vCPUs (AMD EPYC, Intel Xeon).", "r²SCAN+rVV10 single point of a slab in our DFT code, 3 runs (42 to 84 atoms): 27 to 142 s each on 16 vCPUs (AMD EPYC, Intel Xeon)."]}